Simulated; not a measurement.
{"formula": "NaCuZr2Se5", "space_group": "Cmcm", "property": "effective masses", "method": {"name": "r²SCAN without spin–orbit coupling or phonons, as the bare bands' conductivity masses, averaged over each edge's carriers at 300 K", "program": "The DFT code and BoltzTraP2 26.3.1", "known_error": "In our tests against HSE06 with spin–orbit coupling, r²SCAN's mean masses were 8% off for the electrons of 12 semiconductors and 13% off for the holes of nine, which were mostly too light."}, "notes": ["A carrier's mass is the harmonic mean over directions.", "The distance to the next band is the least at one k-point, among the states within 0.1 eV of the edge.", "Coordinates of k are in the reciprocal axes of the conventional cell.", "The remaining notes are on the crystal's structure and ground state.", "r²SCAN puts Cu's and Ag's filled d levels too high, so such a compound's gap is typically 0.6 to 1.1 eV too narrow, and can close."], "values": {"electron_mass_mₑ": 0.76, "electron_masses_by_direction_mₑ": {"along a": 0.28, "along c": 3.7, "along b": 13}, "electron_density_of_states_mass_mₑ": 1.7, "effective_density_of_conduction_states_at_300_K_per_cm3": 5.5e+19, "conduction_bottom_at": "zone-boundary point k = (0, 1, 0)", "distance_to_the_next_conduction_band_eV": 0.0, "hole_mass_mₑ": 0.47, "hole_masses_by_direction_mₑ": {"along a": 0.2, "along c": 0.68, "along b": 9.7}, "hole_density_of_states_mass_mₑ": 0.94, "effective_density_of_valence_states_at_300_K_per_cm3": 2.3e+19, "valence_top_at": "Γ", "distance_to_the_next_valence_band_eV": 0.19}, "structure": {"cell": {"a": 3.825, "b": 13.764, "c": 16.438}, "sites": [["Na", "4c", 0, 0.028, 0.25], ["Cu", "4c", 0, 0.3134, 0.25], ["Zr", "8f", 0, 0.2137, 0.599], ["Se", "4c", 0, 0.7021, 0.25], ["Se", "8f", 0, 0.1558, 0.0578], ["Se", "8f", 0, 0.4179, 0.1329]], "relaxed_in": "r²SCAN", "starting_structure": "a guess, made by putting other elements into another crystal's structure, and relaxing or resizing it with learned potentials"}, "ground_state": {"method": "r²SCAN", "program": "dft", "energy_above_hull_meV_per_atom": 0, "magnetic_order": "none"}, "run_times": {"this_property": ["r²SCAN single point with band energies, 6 runs (18 atoms, 54 k-points): from 14 s (bands at 48 k-points) to 80 s (bands at 320 k-points) on 16 vCPUs (Intel Xeon), summing to 4.6 min.", "BoltzTraP2, band interpolation and Boltzmann transport (18 atoms, 8 bands, 549 irreducible k-points): 27 s on 4 vCPUs (AMD EPYC).", "Together these used 75 vCPU-minutes."]}}